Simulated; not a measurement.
{"series": "Adsorption of the chlorosilanes on bare C54-TiSi₂(001)", "what_changes": "the number of Cl", "about": "These values are gathered from the members' own records, and the series may have further members that aren't given here. A pair of members is compared in the methods that have both. The methods disagree on it if two put it in opposite orders, each by more than any stated margin, and it's otherwise too close to tell if one is within that margin. Signs are counted likewise. A percentage is null where the mean size is within the margin. Agreement between methods doesn't show that they're right.", "quantities": [{"quantity": "adsorption energy, in eV", "methods_and_checks": ["Plane-wave PAW DFT, with one adsorbate in a periodic slab's cell. A learned potential proposed the poses, r²SCAN+rVV10 relaxed the best, and the other functionals took its lowest structure, which they relaxed again on metals and left as it was elsewhere, so another form may be lower in them. Each value is for the lowest structure found in which the adsorbate stays whole, counted from the clean slab and the free adsorbate, and is negative for binding. A member that reacted in every start, or in effect in its lowest structure, is missing. Reactions weren't searched for and no barrier was calculated, so a member with no remark on a lower product may be only metastable too. Members can also differ in their cell, as each one's coverage shows, and unlike surfaces in their slab's thickness and in how fully they're ended."], "members": [{"member": "SiH4", "note": "0.6 per nm²; H bonded to the surface's Ti at 1.85 Å; counted from a metastable form of the clean slab; its class is unchecked against measurements; its own record has a doubt", "r²SCAN+rVV10": -1.02, "rev-vdW-DF2": -0.95, "optB88-vdW": -0.98, "RPBE": -0.37}, {"member": "SiH3Cl", "note": "0.6 per nm²; Si bonded to the surface's Ti at 2.60 Å; counted from a metastable form of the clean slab; the search also met a lower product of a reaction, at -2.46 eV in r²SCAN+rVV10; its class is unchecked against measurements; its own record has a doubt", "r²SCAN+rVV10": -1.22, "rev-vdW-DF2": -1.16, "optB88-vdW": -1.18, "RPBE": -0.47}, {"member": "SiH2Cl2", "note": "0.6 per nm²; Si bonded to the surface's Ti at 2.57 Å; counted from a metastable form of the clean slab; the search also met a lower product of a reaction, at -3.29 eV in r²SCAN+rVV10; its class is unchecked against measurements; its own record has a doubt", "r²SCAN+rVV10": -1.3, "rev-vdW-DF2": -1.3, "optB88-vdW": -1.18}, {"member": "SiHCl3", "note": "0.6 per nm²; Cl bonded to the surface's Ti at 2.75 Å; counted from a metastable form of the clean slab; the search also met a lower product of a reaction, at -2.59 eV in r²SCAN+rVV10; its class is unchecked against measurements", "r²SCAN+rVV10": -0.8, "optB88-vdW": -0.85}, {"member": "SiCl4", "note": "0.6 per nm²; Cl bonded to the surface's Ti at 2.81 Å; counted from a metastable form of the clean slab; the search also met a lower product of a reaction, at -2.83 eV in r²SCAN+rVV10; its class is unchecked against measurements", "r²SCAN+rVV10": -0.73, "optB88-vdW": -0.8}], "agreement": {"margin": 0.05, "all methods": {"on_each_member's_sign": {"agree": 5, "disagree": 0}, "on_each_pair's_order": {"agree": 8, "disagree": 0, "too_close_to_tell": 2}}, "optB88-vdW against r²SCAN+rVV10": {"on_each_member's_sign": {"agree": 5, "disagree": 0}, "on_each_pair's_order": {"agree": 8, "disagree": 0, "too_close_to_tell": 2}, "mean_difference": 0.016, "mean_absolute_difference_as_percent_of_the_mean_size": 6.3, "mean_absolute_difference_in_changes_between_members_as_percent_of_their_mean_size": 30.1}, "rev-vdW-DF2 against r²SCAN+rVV10": {"on_each_member's_sign": {"agree": 3, "disagree": 0}, "on_each_pair's_order": {"agree": 3, "disagree": 0}, "mean_difference": 0.0433, "mean_absolute_difference_as_percent_of_the_mean_size": 3.7, "mean_absolute_difference_in_changes_between_members_as_percent_of_their_mean_size": 25.0}, "RPBE against r²SCAN+rVV10": {"on_each_member's_sign": {"agree": 2, "disagree": 0}, "on_each_pair's_order": {"agree": 1, "disagree": 0}, "mean_difference": 0.7, "mean_absolute_difference_as_percent_of_the_mean_size": 62.5, "mean_absolute_difference_in_changes_between_members_as_percent_of_their_mean_size": 50.0}}}]}